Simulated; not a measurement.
{"series": "The (101) films of CuAl2 (θ phase) with both faces ending in Al that, as cut, lies 0.34 Å above the next layer, of Cu, with Cl on the upper face", "what_changes": "the thickness", "about": "These values are gathered from the members' own records, and the series may have further members that aren't given here. A pair of members is compared in the methods that have both. The methods disagree on it if two put it in opposite orders, each by more than any stated margin, and it's otherwise too close to tell if one is within that margin. Signs are counted likewise. A percentage is null where the mean size is within the margin. Agreement between methods doesn't show that they're right.", "quantities": [{"quantity": "the ballistic conductance per area along [1-1-1], in 1/(fΩ m²)", "methods_and_checks": ["Plane-wave DFT in VASP, for perfect, free-standing cuts through the crystal, relaxed in r²SCAN, and scaled to each other method's lattice. The cover has one atom in each repeat of the bare film, or 4.3 per nm². It's perfectly ordered, so it changes the bands but scatters nothing. Its atoms lie 4.9 Å apart, in rows that are 4.7 Å apart and run at 0° to [1-1-1] and 52° to [010]. Sizes are nominal. The ballistic conductance counts the open channels at 300 K, and isn't a resistivity. It hasn't been checked against measurements."], "members": [{"member": "0.75 nm, of Al8Cu4Cl", "r²SCAN": 0.567, "PBEsol": 0.582, "RPBE": 0.552}, {"member": "1.12 nm, of Al12Cu6Cl", "note": "Of the bare film. An atom moved by 0.6 Å from the ideal cut, so this has partly rebuilt itself, and may no longer have the named faces or the crystal's packing.", "r²SCAN": 0.433, "PBEsol": 0.442, "RPBE": 0.437}], "agreement": {"margin": 0.03, "all methods": {"on_each_member's_sign": {"agree": 2, "disagree": 0}, "on_each_pair's_order": {"agree": 1, "disagree": 0}}, "PBEsol against r²SCAN": {"on_each_member's_sign": {"agree": 2, "disagree": 0}, "on_each_pair's_order": {"agree": 1, "disagree": 0}, "mean_difference": 0.012, "mean_absolute_difference_as_percent_of_the_mean_size": 2.4, "mean_absolute_difference_in_changes_between_members_as_percent_of_their_mean_size": 4.5}, "RPBE against r²SCAN": {"on_each_member's_sign": {"agree": 2, "disagree": 0}, "on_each_pair's_order": {"agree": 1, "disagree": 0}, "mean_difference": -0.0055, "mean_absolute_difference_as_percent_of_the_mean_size": 1.9, "mean_absolute_difference_in_changes_between_members_as_percent_of_their_mean_size": 14.2}}}, {"quantity": "the ballistic conductance per area along [010], in 1/(fΩ m²)", "methods_and_checks": ["Plane-wave DFT in VASP, for perfect, free-standing cuts through the crystal, relaxed in r²SCAN, and scaled to each other method's lattice. The cover has one atom in each repeat of the bare film, or 4.3 per nm². It's perfectly ordered, so it changes the bands but scatters nothing. Its atoms lie 4.9 Å apart, in rows that are 4.7 Å apart and run at 0° to [1-1-1] and 52° to [010]. Sizes are nominal. The ballistic conductance counts the open channels at 300 K, and isn't a resistivity. It hasn't been checked against measurements."], "members": [{"member": "0.75 nm, of Al8Cu4Cl", "r²SCAN": 0.658, "PBEsol": 0.668, "RPBE": 0.64}, {"member": "1.12 nm, of Al12Cu6Cl", "note": "Of the bare film. An atom moved by 0.6 Å from the ideal cut, so this has partly rebuilt itself, and may no longer have the named faces or the crystal's packing.", "r²SCAN": 0.467, "PBEsol": 0.485, "RPBE": 0.479}], "agreement": {"margin": 0.03, "all methods": {"on_each_member's_sign": {"agree": 2, "disagree": 0}, "on_each_pair's_order": {"agree": 1, "disagree": 0}}, "PBEsol against r²SCAN": {"on_each_member's_sign": {"agree": 2, "disagree": 0}, "on_each_pair's_order": {"agree": 1, "disagree": 0}, "mean_difference": 0.014, "mean_absolute_difference_as_percent_of_the_mean_size": 2.5, "mean_absolute_difference_in_changes_between_members_as_percent_of_their_mean_size": 4.2}, "RPBE against r²SCAN": {"on_each_member's_sign": {"agree": 2, "disagree": 0}, "on_each_pair's_order": {"agree": 1, "disagree": 0}, "mean_difference": -0.003, "mean_absolute_difference_as_percent_of_the_mean_size": 2.7, "mean_absolute_difference_in_changes_between_members_as_percent_of_their_mean_size": 15.7}}}, {"quantity": "the adsorption energy over half a molecule, in eV", "methods_and_checks": ["Plane-wave DFT in VASP, for perfect, free-standing cuts through the crystal, relaxed in r²SCAN, and scaled to each other method's lattice. The cover has one atom in each repeat of the bare film, or 4.3 per nm². It's perfectly ordered, so it changes the bands but scatters nothing. Its atoms lie 4.9 Å apart, in rows that are 4.7 Å apart and run at 0° to [1-1-1] and 52° to [010]. Sizes are nominal. The ballistic conductance counts the open channels at 300 K, and isn't a resistivity. It hasn't been checked against measurements."], "members": [{"member": "0.75 nm, of Al8Cu4Cl", "r²SCAN": -2.49, "PBEsol": -2.33, "RPBE": -2.09}, {"member": "1.12 nm, of Al12Cu6Cl", "note": "Of the bare film. An atom moved by 0.6 Å from the ideal cut, so this has partly rebuilt itself, and may no longer have the named faces or the crystal's packing.", "r²SCAN": -2.56, "PBEsol": -2.38, "RPBE": -2.17}], "agreement": {"margin": 0.03, "all methods": {"on_each_member's_sign": {"agree": 2, "disagree": 0}, "on_each_pair's_order": {"agree": 1, "disagree": 0}}, "PBEsol against r²SCAN": {"on_each_member's_sign": {"agree": 2, "disagree": 0}, "on_each_pair's_order": {"agree": 1, "disagree": 0}, "mean_difference": 0.17, "mean_absolute_difference_as_percent_of_the_mean_size": 6.7, "mean_absolute_difference_in_changes_between_members_as_percent_of_their_mean_size": 28.6}, "RPBE against r²SCAN": {"on_each_member's_sign": {"agree": 2, "disagree": 0}, "on_each_pair's_order": {"agree": 1, "disagree": 0}, "mean_difference": 0.395, "mean_absolute_difference_as_percent_of_the_mean_size": 15.6, "mean_absolute_difference_in_changes_between_members_as_percent_of_their_mean_size": 14.3}}}]}